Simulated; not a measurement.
{"material": "Pnma MoO₃(100) on Cmcm MgTi₂O₅(001)", "family": "junctions of semiconductors and insulators", "design": {"substrate": "MgTi2O5", "film": "MoO3", "fit": 1}, "method": "One abrupt interface between two stoichiometric slabs in vacuum, at 0 K, with the film strained to the substrate. Indices are on the axes of each space group's standard setting. Each crystal was relaxed beforehand in r²SCAN+rVV10 in VASP. The learned potential PET-MAD ranked its faces and endings, and with D3 chose the arrangement, and but for magnetic metals and some other magnets set the film's thinning and inner displacements and each slab's far face, which DFT holds as they are. r²SCAN+rVV10 in our DFT code (PAW, 480 eV, dipole correction) relaxed up to 6 Å on each side of the interface, and the same atoms of each slab alone, for up to three pairs of endings. The values are those of the pair with the highest work of separation less the cost of its two cuts, which is the potential's less what the bare slabs gain in DFT. Band edges are those of the unstrained bulk crystals in HSE06, plus any spin–orbit shift from r²SCAN in VASP, lined up by the atoms' potentials in each slab's middle, and followed to the interface along any field there.", "check_against_measurements": {"summary": "The valence offsets were compared with published measurements on 103 pairs, whatever face was measured, and the conduction offsets on 40, many of them derived from measured gaps. They were 0.91 and 0.93 eV off (root mean square). Half of the valence offsets were within 0.38 eV, but 19 missed by over 1 eV, and the worst by 3.9 eV. Sorted afterwards, those with a face that is said to be made neutral by a partly filled plane, or with a warning of a field, did no better than predicting no change, and those with a gap of over 6 eV were about 1.2 eV off. The work and the dipole are unchecked. About a fifth of the library was added after this comparison: most of its magnets, ordered alloys and semimetals, every crystal of over 24 atoms, and those with Pr, Nd or a noble gas.", "properties": {"valence offset": {"bar": "missed, with a mean error in a change of 0.92 eV, against a bar of 0.35 and 1.76 for predicting no change", "least_change_taken_as_resolved": "0.95 eV"}, "conduction offset": {"bar": "missed, with a mean error in a change of 0.70 eV, against a bar of 0.35 and 1.42 for predicting no change", "least_change_taken_as_resolved": "0.95 eV"}}}, "known_limit": "Our DFT code often warns that a k-mesh, which is shifted off Γ, lacks the crystal's symmetry. For 107 bulk crystals with that warning, the HSE06 gaps were within 0.1 eV of VASP's. Its effect on the slabs is untested.", "warnings": ["Nothing tests how far the two crystals would react in time, or whether this interface could be grown. Other faces, endings or oxygen contents can give very different values."], "substrate": {"formula": "MgTi2O5", "space_group": "Cmcm", "lattice_lengths_A": [3.732, 9.705, 9.969], "face": "(001)", "cells_in_the_ending": 1, "outer_planes_before_relaxing": "MgO, O at 1.4 Å, TiO at 1.8 Å", "on_the_relaxed_bare_face": "each element's outermost atom lies at a depth of 0.0 Å for O, 0.1 Å for Mg and 1.7 Å for Ti", "hse06_gap_eV": 4.45, "r2scan_rvv10_gap_without_spin_orbit_coupling_eV": 3.23, "spin_orbit_coupling_included": false, "bare_ionisation_energy_eV": 6.24, "bare_electron_affinity_eV": 1.79}, "film": {"formula": "MoO3", "space_group": "Pnma", "lattice_lengths_A": [13.616, 3.687, 3.901], "face": "(100)", "cells_in_the_ending": 1, "outer_planes_before_relaxing": "O, MoO at 1.8 Å, O at 2.2 Å", "on_the_relaxed_bare_face": "each element's outermost atom lies at a depth of 0.0 Å for O and 1.7 Å for Mo", "note": "The lattice lengths are the unstrained crystal's, and the bare levels the strained film's.", "hse06_gap_eV": 3.2, "r2scan_rvv10_gap_without_spin_orbit_coupling_eV": 2.25, "spin_orbit_coupling_included": true, "bare_ionisation_energy_eV": 9.56, "bare_electron_affinity_eV": 6.36}, "fit": "5 cells of MoO₃(100) on 4 of MgTi₂O₅(001), with [010] along [100], in 72.4 Å² and 248 atoms; the film is strained by +1.2% and −0.5% in the plane and −0.6% along its normal", "values": {"valence_offset_eV": -2.2, "conduction_offset_eV": -3.44, "work_of_separation_J_per_m2": 0.33, "shortest_distance_across_A": 2.13, "interface_dipole_eV": 1.12, "alignment": "staggered (type II), with the lower conduction edge in MoO₃ and the higher valence edge in MgTi₂O₅"}, "standard_errors": {}, "definitions": {"valence_offset_eV": "The film's valence edge less the substrate's.", "conduction_offset_eV": "The film's conduction edge less the substrate's.", "work_of_separation_J_per_m2": "The energy to part the interface into two relaxed slabs, with the film still strained.", "shortest_distance_across_A": "The shortest distance between an atom of the substrate and one of the film.", "interface_dipole_eV": "How far joining raises the film's levels against the substrate's, from where a common vacuum level puts them."}, "search": ["the learned potential PET-MAD, with D3's dispersion, relaxed 32 placings of 2 pairs of endings, and has a work of separation of 0.69 J/m² for this one", "MgTi₂O₅ ends, before relaxing and in one cell of its face, in MgO, O at 1.4 Å, TiO at 1.8 Å", "MoO₃ ends, before relaxing and in one cell of its face, in O, MoO at 1.8 Å, O at 2.2 Å"], "other_endings": ["in the same DFT with MgTi₂O₅ ending in O, TiO at 0.5 Å, TiO at 1.8 Å, O at 2.3 Å, which ranks 0.13 J/m² behind: valence offset −1.69 eV, conduction offset −2.94 eV, dipole −0.21 eV and work of separation 0.19 J/m², with a bare ionisation energy of 8.08 eV for MgTi₂O₅ and O–O nearest across (its joined cell's furthest atom, of O, moved 0.35 Å)"], "bonding": "shortest distance across 2.13 Å (O–Mg, the film's atom first); contacts within 1.17 times their covalent radii and 0.7 Å of both atoms' shortest: O–Mg 4.1 per nm² at 2.13–2.26 Å", "structure": {"cell_A": [[3.732, 0.0, 0.0], [0.0, 19.41, 0.0], [0.0, 0.0, 53.76]], "symbols": "O Ti O O Ti O Mg O O Ti O O Ti O Mg O O Ti O O Ti O Mg O O Ti O O Ti O Mg O O Ti O O Ti O Mg O O Ti O O Ti O Mg O O Ti O O Ti O Mg O O Ti O O Ti O Mg O O Ti O O Ti O Mg O O Ti O O Ti O Mg O O Ti O O Ti O Mg O O Ti O O Ti O Mg O O Ti O O Ti O Mg O O Ti O O Ti O Mg O O Ti O O Ti O Mg O O Ti O O Ti O Mg O O Mo O O O O Mo O O Mo O O O O Mo O O Mo O O O O Mo O O Mo O O O O Mo O O Mo O O O O Mo O O Mo O O O O Mo O O Mo O O O O Mo O O Mo O O O O Mo O O Mo O O O O Mo O O Mo O O O O Mo O O Mo O O O O Mo O O Mo O O O O Mo O O Mo O O O O Mo O O Mo O O O O Mo O O Mo O O O O Mo O", "substrate_atoms": 128, "positions_from_the_learned_potential_A": [[1.86, 14.13, 6.77], [3.73, 10.93, 7.42], [1.87, 11.48, 7.25], [3.73, 12.74, 8.51], [1.86, 13.19, 8.43], [3.73, 10.13, 9.06], [3.73, 11.63, 10.41], [1.87, 12.45, 10.36], [3.73, 10.16, 11.74], [1.87, 13.26, 12.2], [3.73, 12.75, 12.25], [1.87, 11.51, 13.49], [0.0, 11.0, 13.54], [1.87, 14.1, 14.0], [1.87, 12.65, 15.36], [0.0, 11.82, 15.36], [1.87, 14.1, 16.72], [0.0, 11.0, 17.19], [1.87, 11.51, 17.23], [3.73, 12.75, 18.48], [1.87, 13.26, 18.52], [3.73, 10.16, 18.99], [3.72, 11.61, 20.39], [1.85, 12.44, 20.31], [3.7, 10.15, 21.72], [1.84, 13.3, 22.21], [3.7, 12.76, 22.22], [1.8, 11.5, 23.44], [3.67, 11.05, 23.6], [1.86, 14.12, 24.02], [1.75, 12.61, 25.26], [3.62, 12.0, 25.21], [3.73, 18.98, 6.77], [1.86, 15.78, 7.42], [0.0, 16.33, 7.25], [1.87, 17.59, 8.51], [3.73, 18.04, 8.43], [1.86, 14.98, 9.06], [1.87, 16.49, 10.41], [0.0, 17.3, 10.36], [1.87, 15.01, 11.74], [3.73, 18.12, 12.2], [1.87, 17.6, 12.25], [3.73, 16.37, 13.49], [1.87, 15.85, 13.54], [3.73, 18.95, 14.0], [3.73, 17.5, 15.36], [1.87, 16.67, 15.36], [3.73, 18.95, 16.72], [1.87, 15.85, 17.19], [3.73, 16.37, 17.23], [1.87, 17.6, 18.48], [3.73, 18.12, 18.52], [1.87, 15.01, 18.99], [1.88, 16.46, 20.38], [0.01, 17.28, 20.3], [1.89, 14.99, 21.7], [0.01, 18.15, 22.18], [1.89, 17.61, 22.2], [0.05, 16.35, 23.41], [1.92, 15.9, 23.58], [0.0, 18.96, 23.98], [0.1, 17.47, 25.22], [1.96, 16.77, 25.22], [1.86, 4.43, 6.77], [3.73, 1.22, 7.42], [1.87, 1.77, 7.25], [3.73, 3.03, 8.51], [1.86, 3.48, 8.43], [3.73, 0.43, 9.06], [3.73, 1.93, 10.41], [1.87, 2.74, 10.36], [3.73, 0.46, 11.74], [1.87, 3.56, 12.2], [3.73, 3.04, 12.25], [1.87, 1.81, 13.49], [0.0, 1.29, 13.54], [1.87, 4.4, 14.0], [1.87, 2.95, 15.36], [0.0, 2.12, 15.36], [1.87, 4.4, 16.72], [0.0, 1.29, 17.19], [1.87, 1.81, 17.23], [3.73, 3.04, 18.48], [1.87, 3.56, 18.52], [3.73, 0.46, 18.99], [3.72, 1.91, 20.37], [1.85, 2.73, 20.3], [3.7, 0.42, 21.66], [1.85, 3.59, 22.19], [3.7, 3.06, 22.18], [1.81, 1.79, 23.37], [3.68, 1.33, 23.54], [1.86, 4.39, 24.0], [1.77, 2.85, 25.22], [3.63, 2.17, 25.17], [3.73, 9.28, 6.77], [1.86, 6.07, 7.42], [0.0, 6.62, 7.25], [1.87, 7.88, 8.51], [3.73, 8.33, 8.43], [1.86, 5.28, 9.06], [1.87, 6.78, 10.41], [0.0, 7.6, 10.36], [1.87, 5.31, 11.74], [3.73, 8.41, 12.2], [1.87, 7.9, 12.25], [3.73, 6.66, 13.49], [1.87, 6.15, 13.54], [3.73, 9.25, 14.0], [3.73, 7.8, 15.36], [1.87, 6.97, 15.36], [3.73, 9.25, 16.72], [1.87, 6.15, 17.19], [3.73, 6.66, 17.23], [1.87, 7.9, 18.48], [3.73, 8.41, 18.52], [1.87, 5.31, 18.99], [1.88, 6.77, 20.38], [0.02, 7.6, 20.31], [1.91, 5.28, 21.67], [0.03, 8.46, 22.21], [1.9, 7.92, 22.2], [0.07, 6.63, 23.37], [1.94, 6.18, 23.54], [0.02, 9.25, 24.05], [0.13, 7.67, 25.23], [2.0, 7.08, 25.14], [2.83, 7.12, 46.99], [2.83, 7.28, 45.34], [2.84, 9.02, 45.11], [0.97, 7.01, 44.82], [2.84, 10.9, 42.97], [0.97, 8.89, 42.69], [0.98, 10.62, 42.46], [0.98, 10.77, 40.8], [2.84, 8.83, 40.2], [2.84, 8.68, 38.53], [2.83, 10.84, 38.31], [0.97, 8.96, 38.03], [2.82, 8.98, 36.19], [0.96, 7.1, 35.92], [0.96, 9.26, 35.69], [0.96, 9.11, 34.02], [2.83, 7.18, 33.44], [2.77, 7.33, 31.79], [2.81, 9.06, 31.55], [0.9, 7.05, 31.23], [2.88, 10.91, 29.45], [0.96, 8.91, 29.17], [1.05, 10.65, 28.96], [1.17, 10.83, 27.3], [2.83, 11.0, 46.99], [2.83, 11.17, 45.34], [2.84, 12.9, 45.11], [0.97, 10.9, 44.82], [2.84, 14.78, 42.97], [0.97, 12.77, 42.69], [0.98, 14.5, 42.46], [0.98, 14.65, 40.8], [2.84, 12.71, 40.2], [2.84, 12.56, 38.53], [2.83, 14.72, 38.31], [0.97, 12.84, 38.03], [2.82, 12.86, 36.19], [0.96, 10.99, 35.92], [0.96, 13.14, 35.69], [0.96, 12.99, 34.02], [2.83, 11.06, 33.44], [2.85, 11.21, 31.78], [2.85, 12.95, 31.52], [0.99, 10.94, 31.25], [2.86, 14.79, 29.26], [0.99, 12.78, 29.18], [1.02, 14.47, 28.79], [1.06, 14.4, 27.11], [2.83, 14.89, 46.99], [2.83, 15.05, 45.34], [2.84, 16.79, 45.11], [0.97, 14.78, 44.82], [2.84, 18.66, 42.97], [0.97, 16.65, 42.69], [0.98, 18.39, 42.46], [0.98, 18.53, 40.8], [2.84, 16.6, 40.2], [2.84, 16.44, 38.53], [2.83, 18.6, 38.31], [0.97, 16.72, 38.03], [2.82, 16.75, 36.19], [0.96, 14.87, 35.92], [0.96, 17.02, 35.69], [0.96, 16.88, 34.02], [2.83, 14.94, 33.44], [2.84, 15.08, 31.78], [2.83, 16.82, 31.5], [0.98, 14.84, 31.23], [2.77, 18.67, 29.28], [0.94, 16.68, 28.91], [0.82, 18.41, 28.75], [0.69, 18.59, 27.07], [2.83, 18.77, 46.99], [2.83, 18.93, 45.34], [2.84, 1.26, 45.11], [0.97, 18.66, 44.82], [2.84, 3.13, 42.97], [0.97, 1.13, 42.69], [0.98, 2.86, 42.46], [0.98, 3.01, 40.8], [2.84, 1.07, 40.2], [2.84, 0.92, 38.53], [2.83, 3.07, 38.31], [0.97, 1.2, 38.03], [2.82, 1.22, 36.19], [0.96, 18.75, 35.92], [0.96, 1.49, 35.69], [0.96, 1.35, 34.02], [2.83, 18.82, 33.44], [2.8, 18.95, 31.78], [2.83, 1.28, 31.52], [0.93, 18.7, 31.22], [2.9, 3.16, 29.42], [0.98, 1.19, 28.97], [1.1, 2.93, 28.92], [1.28, 3.24, 27.25], [2.83, 3.24, 46.99], [2.83, 3.4, 45.34], [2.84, 5.14, 45.11], [0.97, 3.13, 44.82], [2.84, 7.01, 42.97], [0.97, 5.01, 42.69], [0.98, 6.74, 42.46], [0.98, 6.89, 40.8], [2.84, 4.95, 40.2], [2.84, 4.8, 38.53], [2.83, 6.95, 38.31], [0.97, 5.08, 38.03], [2.82, 5.1, 36.19], [0.96, 3.22, 35.92], [0.96, 5.38, 35.69], [0.96, 5.23, 34.02], [2.83, 3.29, 33.44], [2.86, 3.42, 31.78], [2.82, 5.16, 31.54], [1.0, 3.16, 31.19], [2.72, 7.04, 29.48], [0.93, 5.08, 29.09], [0.78, 6.81, 28.96], [0.56, 7.09, 27.3]], "relaxed_positions_A": [[1.86, 14.13, 6.77], [3.73, 10.93, 7.42], [1.87, 11.48, 7.25], [3.73, 12.74, 8.51], [1.86, 13.19, 8.43], [3.73, 10.13, 9.06], [3.73, 11.63, 10.41], [1.87, 12.45, 10.36], [3.73, 10.16, 11.74], [1.87, 13.26, 12.2], [3.73, 12.75, 12.25], [1.87, 11.51, 13.49], [0.0, 11.0, 13.54], [1.87, 14.1, 14.0], [1.87, 12.65, 15.36], [0.0, 11.82, 15.36], [1.87, 14.1, 16.72], [0.0, 11.0, 17.19], [1.87, 11.51, 17.23], [3.73, 12.75, 18.48], [1.87, 13.26, 18.52], [3.73, 10.16, 18.99], [3.72, 11.61, 20.37], [1.85, 12.46, 20.35], [3.71, 10.16, 21.73], [1.85, 13.29, 22.17], [3.71, 12.77, 22.23], [1.82, 11.49, 23.43], [3.68, 11.02, 23.58], [1.86, 14.12, 24.04], [1.78, 12.57, 25.19], [3.64, 11.97, 25.23], [3.73, 18.98, 6.77], [1.86, 15.78, 7.42], [0.0, 16.33, 7.25], [1.87, 17.59, 8.51], [3.73, 18.04, 8.43], [1.86, 14.98, 9.06], [1.87, 16.49, 10.41], [0.0, 17.3, 10.36], [1.87, 15.01, 11.74], [3.73, 18.12, 12.2], [1.87, 17.6, 12.25], [3.73, 16.37, 13.49], [1.87, 15.85, 13.54], [3.73, 18.95, 14.0], [3.73, 17.5, 15.36], [1.87, 16.67, 15.36], [3.73, 18.95, 16.72], [1.87, 15.85, 17.19], [3.73, 16.37, 17.23], [1.87, 17.6, 18.48], [3.73, 18.12, 18.52], [1.87, 15.01, 18.99], [1.88, 16.46, 20.37], [0.01, 17.3, 20.34], [1.9, 15.01, 21.72], [0.02, 18.12, 22.16], [1.89, 17.61, 22.22], [0.05, 16.35, 23.43], [1.92, 15.88, 23.59], [0.01, 18.96, 24.01], [0.1, 17.45, 25.22], [1.96, 16.77, 25.26], [1.86, 4.43, 6.77], [3.73, 1.22, 7.42], [1.87, 1.77, 7.25], [3.73, 3.03, 8.51], [1.86, 3.48, 8.43], [3.73, 0.43, 9.06], [3.73, 1.93, 10.41], [1.87, 2.74, 10.36], [3.73, 0.46, 11.74], [1.87, 3.56, 12.2], [3.73, 3.04, 12.25], [1.87, 1.81, 13.49], [0.0, 1.29, 13.54], [1.87, 4.4, 14.0], [1.87, 2.95, 15.36], [0.0, 2.12, 15.36], [1.87, 4.4, 16.72], [0.0, 1.29, 17.19], [1.87, 1.81, 17.23], [3.73, 3.04, 18.48], [1.87, 3.56, 18.52], [3.73, 0.46, 18.99], [3.72, 1.9, 20.36], [1.85, 2.74, 20.34], [3.7, 0.43, 21.69], [1.85, 3.57, 22.15], [3.71, 3.05, 22.2], [1.81, 1.78, 23.37], [3.68, 1.3, 23.53], [1.86, 4.39, 24.01], [1.77, 2.83, 25.17], [3.63, 2.16, 25.19], [3.73, 9.28, 6.77], [1.86, 6.07, 7.42], [0.0, 6.62, 7.25], [1.87, 7.88, 8.51], [3.73, 8.33, 8.43], [1.86, 5.28, 9.06], [1.87, 6.78, 10.41], [0.0, 7.6, 10.36], [1.87, 5.31, 11.74], [3.73, 8.41, 12.2], [1.87, 7.9, 12.25], [3.73, 6.66, 13.49], [1.87, 6.15, 13.54], [3.73, 9.25, 14.0], [3.73, 7.8, 15.36], [1.87, 6.97, 15.36], [3.73, 9.25, 16.72], [1.87, 6.15, 17.19], [3.73, 6.66, 17.23], [1.87, 7.9, 18.48], [3.73, 8.41, 18.52], [1.87, 5.31, 18.99], [1.88, 6.76, 20.36], [0.02, 7.61, 20.35], [1.91, 5.29, 21.69], [0.03, 8.43, 22.17], [1.9, 7.92, 22.21], [0.07, 6.63, 23.37], [1.93, 6.15, 23.52], [0.02, 9.26, 24.06], [0.11, 7.66, 25.18], [1.99, 7.06, 25.16], [2.81, 7.09, 46.92], [2.81, 7.26, 45.26], [2.82, 9.0, 45.03], [0.95, 6.99, 44.74], [2.82, 10.87, 42.89], [0.95, 8.86, 42.62], [0.96, 10.59, 42.39], [0.96, 10.74, 40.72], [2.82, 8.8, 40.13], [2.82, 8.65, 38.46], [2.81, 10.81, 38.23], [0.95, 8.93, 37.95], [2.8, 8.96, 36.12], [0.94, 7.08, 35.84], [0.94, 9.23, 35.61], [0.94, 9.09, 33.95], [2.81, 7.15, 33.36], [2.75, 7.33, 31.71], [2.79, 9.05, 31.49], [0.88, 7.04, 31.2], [2.86, 10.9, 29.4], [0.93, 8.92, 29.12], [1.03, 10.66, 28.88], [1.19, 10.77, 27.21], [2.81, 10.98, 46.92], [2.81, 11.14, 45.26], [2.82, 12.88, 45.03], [0.95, 10.87, 44.74], [2.82, 14.75, 42.89], [0.95, 12.75, 42.62], [0.96, 14.48, 42.39], [0.96, 14.62, 40.72], [2.82, 12.69, 40.13], [2.82, 12.54, 38.46], [2.81, 14.69, 38.23], [0.95, 12.81, 37.95], [2.8, 12.84, 36.12], [0.94, 10.96, 35.84], [0.94, 13.11, 35.61], [0.94, 12.97, 33.95], [2.81, 11.03, 33.36], [2.84, 11.21, 31.71], [2.82, 12.94, 31.48], [0.97, 10.93, 31.22], [2.81, 14.77, 29.33], [0.96, 12.77, 29.09], [0.95, 14.52, 28.81], [0.97, 14.56, 27.14], [2.81, 14.86, 46.92], [2.81, 15.02, 45.26], [2.82, 16.76, 45.03], [0.95, 14.75, 44.74], [2.82, 18.63, 42.89], [0.95, 16.63, 42.62], [0.96, 18.36, 42.39], [0.96, 18.51, 40.72], [2.82, 16.57, 40.13], [2.82, 16.42, 38.46], [2.81, 18.57, 38.23], [0.95, 16.7, 37.95], [2.8, 16.72, 36.12], [0.94, 14.84, 35.84], [0.94, 17.0, 35.61], [0.94, 16.85, 33.95], [2.81, 14.91, 33.36], [2.81, 15.07, 31.7], [2.8, 16.81, 31.46], [0.94, 14.82, 31.19], [2.75, 18.65, 29.32], [0.92, 16.66, 29.0], [0.85, 18.41, 28.8], [0.7, 18.53, 27.12], [2.81, 18.74, 46.92], [2.81, 18.9, 45.26], [2.82, 1.23, 45.03], [0.95, 18.63, 44.74], [2.82, 3.1, 42.89], [0.95, 1.1, 42.62], [0.96, 2.83, 42.39], [0.96, 2.98, 40.72], [2.82, 1.04, 40.13], [2.82, 0.89, 38.46], [2.81, 3.04, 38.23], [0.95, 1.17, 37.95], [2.8, 1.19, 36.12], [0.94, 18.72, 35.84], [0.94, 1.47, 35.61], [0.94, 1.32, 33.95], [2.81, 18.8, 33.36], [2.78, 18.94, 31.7], [2.8, 1.27, 31.47], [0.91, 18.69, 31.16], [2.87, 3.13, 29.39], [0.95, 1.16, 28.96], [1.04, 2.91, 28.87], [1.25, 3.17, 27.21], [2.81, 3.21, 46.92], [2.81, 3.38, 45.26], [2.82, 5.11, 45.03], [0.95, 3.1, 44.74], [2.82, 6.99, 42.89], [0.95, 4.98, 42.62], [0.96, 6.71, 42.39], [0.96, 6.86, 40.72], [2.82, 4.92, 40.13], [2.82, 4.77, 38.46], [2.81, 6.93, 38.23], [0.95, 5.05, 37.95], [2.8, 5.07, 36.12], [0.94, 3.19, 35.84], [0.94, 5.35, 35.61], [0.94, 5.2, 33.95], [2.81, 3.27, 33.36], [2.84, 3.43, 31.7], [2.8, 5.16, 31.48], [0.97, 3.15, 31.16], [2.71, 7.02, 29.44], [0.91, 5.06, 29.04], [0.8, 6.81, 28.9], [0.55, 7.06, 27.25]], "largest_force_eV_per_A": 0.029}, "run_times": ["structure search with the learned potential PET-MAD and D3 (248 atoms): 563 s on 16 vCPUs (AMD EPYC).", "r²SCAN+rVV10 potentials and edges of a bulk crystal in our DFT code, 2 runs (16 atoms): 6 to 15 s each on 16 vCPUs (AMD EPYC, Intel Xeon).", "HSE06 band edges of a bulk crystal in our DFT code, 2 runs (16 atoms): 13 to 21 s each on 16 vCPUs (Intel Xeon).", "r²SCAN+rVV10 relaxation of a slab in our DFT code, 5 runs (120 to 248 atoms): 151 to 3,258 s each on 16 vCPUs (AMD EPYC, Intel Xeon).", "r²SCAN+rVV10 single point of a slab in our DFT code, 5 runs (120 to 248 atoms): 113 to 1,279 s each on 16 vCPUs (Intel Xeon)."]}